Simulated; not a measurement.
{"material": "P2₁/c La₂Si₂O₇(011) on I4/mmm Ba₄Sb₂O(001)", "family": "junctions of semiconductors and insulators", "design": {"substrate": "Ba4Sb2O", "film": "La2Si2O7", "fit": 1}, "method": "One abrupt interface between two stoichiometric slabs in vacuum, at 0 K, with the film strained to the substrate. Indices are on the axes of each space group's standard setting. Each crystal was relaxed beforehand in r²SCAN+rVV10 in VASP. The learned potential PET-MAD ranked its faces and endings, and with D3 chose the arrangement, and but for magnetic metals and some other magnets set the film's thinning and inner displacements and each slab's far face, which DFT holds as they are. r²SCAN+rVV10 in our DFT code (PAW, 480 eV, dipole correction) relaxed up to 6 Å on each side of the interface, and the same atoms of each slab alone, for up to three pairs of endings. The values are those of the pair with the highest work of separation less the cost of its two cuts, which is the potential's less what the bare slabs gain in DFT. Band edges are those of the unstrained bulk crystals in HSE06, plus any spin–orbit shift from r²SCAN in VASP, lined up by the atoms' potentials in each slab's middle, and followed to the interface along any field there.", "check_against_measurements": {"summary": "The valence offsets were compared with published measurements on 103 pairs, whatever face was measured, and the conduction offsets on 40, many of them derived from measured gaps. They were 0.91 and 0.93 eV off (root mean square). Half of the valence offsets were within 0.38 eV, but 19 missed by over 1 eV, and the worst by 3.9 eV. Sorted afterwards, those with a face that is said to be made neutral by a partly filled plane, or with a warning of a field, did no better than predicting no change, and those with a gap of over 6 eV were about 1.2 eV off. The work and the dipole are unchecked. About a fifth of the library was added after this comparison: most of its magnets, ordered alloys and semimetals, every crystal of over 24 atoms, and those with Pr, Nd or a noble gas.", "properties": {"valence offset": {"bar": "missed, with a mean error in a change of 0.92 eV, against a bar of 0.35 and 1.76 for predicting no change", "least_change_taken_as_resolved": "0.95 eV"}, "conduction offset": {"bar": "missed, with a mean error in a change of 0.70 eV, against a bar of 0.35 and 1.42 for predicting no change", "least_change_taken_as_resolved": "0.95 eV"}}}, "known_limit": "Our DFT code often warns that a k-mesh, which is shifted off Γ, lacks the crystal's symmetry. For 107 bulk crystals with that warning, the HSE06 gaps were within 0.1 eV of VASP's. Its effect on the slabs is untested.", "warnings": ["Only those faces of La₂Si₂O₇ that have small cells were tried, so it may have one of lower energy.", "Nothing tests how far the two crystals would react in time, or whether this interface could be grown. Other faces, endings or oxygen contents can give very different values."], "caution": "Some of these results are doubtful; see the notes after them.", "substrate": {"formula": "Ba4Sb2O", "space_group": "I4/mmm", "lattice_lengths_A": [5.251, 5.251, 18.231], "face": "(001)", "cells_in_the_ending": 1, "outer_planes_before_relaxing": "Ba, Sb at 0.6 Å", "on_the_relaxed_bare_face": "each element's outermost atom lies at a depth of 0.0 Å for Ba, 0.5 Å for Sb and 2.6 Å for O", "hse06_gap_eV": 0.96, "r2scan_rvv10_gap_without_spin_orbit_coupling_eV": 0.91, "spin_orbit_coupling_included": true, "bare_ionisation_energy_eV": 3.44, "bare_electron_affinity_eV": 2.48}, "film": {"formula": "La2Si2O7", "space_group": "P2_1/c", "lattice_lengths_A": [5.424, 8.746, 14.177], "face": "(011)", "cells_in_the_ending": 1, "outer_planes_before_relaxing": "La, La at 0.4 Å, O₂ at 0.9 Å, O₃ at 1.4 Å (the cut goes through a plane of La₂O, and leaves it partly filled, with La)", "on_the_relaxed_bare_face": "each element's outermost atom lies at a depth of 0.0 Å for La, 0.2 Å for O and 1.3 Å for Si", "note": "The lattice lengths are the unstrained crystal's, and the bare levels the strained film's.", "hse06_gap_eV": 6.95, "r2scan_rvv10_gap_without_spin_orbit_coupling_eV": 5.57, "spin_orbit_coupling_included": true, "bare_ionisation_energy_eV": 5.03, "bare_electron_affinity_eV": -1.91}, "fit": "1 cell of La₂Si₂O₇(011) on 3 of Ba₄Sb₂O(001), with [100] along [010], in 82.7 Å² and 195 atoms; the film is strained by −0.1% and −3.2% in the plane and +1.4% along its normal", "values": {"valence_offset_eV": -4.61, "conduction_offset_eV": 1.39, "work_of_separation_J_per_m2": 1.41, "shortest_distance_across_A": 2.61, "interface_dipole_eV": -3.01, "alignment": "straddling (type I), with the lower conduction edge in Ba₄Sb₂O and the higher valence edge in Ba₄Sb₂O"}, "standard_errors": {"valence_offset_eV": 0.09, "conduction_offset_eV": 0.09, "interface_dipole_eV": 0.09}, "definitions": {"valence_offset_eV": "The film's valence edge less the substrate's.", "conduction_offset_eV": "The film's conduction edge less the substrate's.", "work_of_separation_J_per_m2": "The energy to part the interface into two relaxed slabs, with the film still strained.", "shortest_distance_across_A": "The shortest distance between an atom of the substrate and one of the film.", "interface_dipole_eV": "How far joining raises the film's levels against the substrate's, from where a common vacuum level puts them.", "standard_errors": "Rough allowances for tied endings, a field in a slab, charge in r²SCAN's bands or a semimetal's gap on the k-mesh. They aren't statistical, and leave out the method's own error."}, "search": ["the learned potential PET-MAD, with D3's dispersion, relaxed 32 placings, and has a work of separation of 1.39 J/m² for this one", "Ba₄Sb₂O ends, before relaxing and in one cell of its face, in Ba, Sb at 0.6 Å", "La₂Si₂O₇ ends, before relaxing and in one cell of its face, in La, La at 0.4 Å, O₂ at 0.9 Å, O₃ at 1.4 Å (the cut goes through a plane of La₂O, and leaves it partly filled, with La)"], "other_endings": [], "bonding": "shortest distance across 2.61 Å (O–Ba, the film's atom first); contacts within 1.17 times their covalent radii and 0.7 Å of both atoms' shortest: O–Ba 9.7 per nm² at 2.61–2.92 Å, La–Sb 3.6 per nm² at 3.05–3.54 Å", "structure": {"cell_A": [[5.251, 0.0, 0.0], [0.0, 15.754, 0.0], [0.0, 0.0, 61.44]], "symbols": "Ba Sb Ba Ba O Sb Ba Ba Sb Ba Ba O Sb Ba Ba Sb Ba Ba O Sb Ba Ba Sb Ba Ba O Sb Ba Ba Sb Ba Ba O Sb Ba Ba Sb Ba Ba O Sb Ba Ba Sb Ba Ba O Sb Ba Ba Sb Ba Ba O Sb Ba Ba Sb Ba Ba O Sb Ba La La O O O O O La O Si O O Si O Si Si O O O La O O O O La O O O Si Si O Si O O Si O La O O O O O La La La La O O O O O La O Si O O Si O Si Si O O O La O O O O La O O O Si Si O Si O O Si O La O O O O O La La La La O O O O O La O Si O O Si O Si Si O O O La O O O O La O O O Si Si O Si O O Si O La O O O O O La La", "substrate_atoms": 63, "positions_from_the_learned_potential_A": [[5.25, 5.25, 6.71], [2.63, 2.63, 7.27], [2.62, 15.75, 9.69], [0.0, 2.63, 9.69], [0.01, 0.0, 9.34], [2.63, 2.63, 12.33], [0.0, 0.0, 12.93], [2.63, 2.63, 15.83], [5.25, 5.25, 16.43], [0.0, 2.63, 18.94], [2.63, 0.0, 18.94], [2.63, 2.63, 18.94], [0.0, 0.0, 21.44], [2.63, 2.63, 22.04], [5.25, 5.25, 24.94], [2.63, 2.63, 25.54], [2.62, 0.04, 28.0], [0.01, 2.75, 28.19], [5.25, 0.02, 28.31], [2.65, 2.56, 30.88], [5.19, 0.0, 30.98], [5.25, 10.51, 6.71], [2.63, 7.88, 7.27], [2.62, 5.25, 9.69], [0.0, 7.88, 9.69], [0.01, 5.25, 9.34], [2.63, 7.88, 12.33], [0.0, 5.25, 12.93], [2.63, 7.88, 15.83], [5.25, 10.5, 16.43], [0.0, 7.88, 18.94], [2.63, 5.25, 18.94], [2.63, 7.88, 18.94], [0.0, 5.25, 21.44], [2.63, 7.88, 22.04], [5.25, 10.5, 24.94], [2.63, 7.88, 25.54], [2.63, 5.28, 28.19], [5.25, 7.86, 28.01], [0.0, 5.25, 27.65], [2.6, 8.07, 30.43], [0.02, 4.57, 32.94], [5.25, 0.0, 6.71], [2.63, 13.13, 7.27], [2.62, 10.5, 9.69], [0.0, 13.13, 9.69], [0.01, 10.5, 9.34], [2.63, 13.13, 12.33], [0.0, 10.5, 12.93], [2.63, 13.13, 15.83], [5.25, 15.75, 16.43], [0.0, 13.13, 18.94], [2.63, 10.5, 18.94], [2.63, 13.13, 18.94], [0.0, 10.5, 21.44], [2.63, 13.13, 22.04], [5.25, 15.75, 24.94], [2.63, 13.13, 25.54], [2.63, 10.45, 27.91], [0.01, 13.05, 27.97], [0.0, 10.5, 27.58], [2.66, 12.98, 30.34], [0.01, 10.43, 31.64], [0.16, 5.56, 54.73], [0.22, 11.51, 54.47], [3.89, 3.9, 54.45], [1.28, 3.65, 54.12], [2.61, 11.85, 54.22], [5.23, 13.47, 53.75], [1.98, 6.66, 54.05], [5.23, 1.65, 53.42], [4.15, 10.02, 53.21], [2.72, 3.68, 53.35], [4.42, 6.71, 53.07], [1.43, 9.89, 53.16], [2.76, 10.8, 53.0], [1.31, 15.56, 52.73], [2.85, 6.46, 52.69], [0.09, 14.51, 52.53], [3.01, 2.27, 52.65], [4.07, 15.51, 52.42], [2.69, 4.89, 52.25], [0.14, 8.54, 51.74], [2.74, 11.4, 51.46], [2.41, 7.41, 51.48], [0.43, 2.01, 51.28], [0.22, 13.63, 51.16], [2.66, 0.73, 50.8], [5.2, 4.34, 50.2], [4.01, 9.5, 50.03], [5.05, 6.99, 49.9], [2.79, 10.56, 50.07], [0.12, 2.76, 49.89], [1.45, 9.66, 49.81], [0.13, 14.1, 49.62], [1.34, 15.13, 49.26], [4.05, 2.17, 49.17], [5.22, 5.57, 49.18], [4.02, 14.9, 49.22], [2.7, 7.54, 49.07], [1.37, 2.43, 48.91], [3.05, 11.42, 48.73], [0.36, 12.87, 48.62], [1.32, 5.64, 48.27], [4.02, 5.51, 48.07], [0.04, 10.55, 47.92], [2.66, 13.46, 47.73], [0.06, 0.71, 47.48], [2.67, 3.62, 47.28], [3.95, 8.65, 47.14], [1.4, 8.52, 46.93], [2.36, 1.3, 46.59], [4.93, 2.74, 46.48], [1.35, 11.74, 46.3], [0.02, 6.62, 46.14], [3.95, 15.02, 45.99], [2.75, 8.59, 46.02], [3.92, 11.99, 46.04], [1.38, 14.78, 45.95], [2.59, 0.06, 45.58], [1.3, 4.51, 45.42], [2.59, 11.42, 45.31], [5.22, 3.62, 45.16], [3.0, 7.23, 45.21], [3.97, 4.63, 45.08], [2.75, 9.84, 45.0], [0.04, 13.34, 44.48], [2.56, 0.51, 44.02], [2.27, 12.23, 43.96], [0.42, 6.77, 43.87], [0.12, 2.74, 43.8], [2.65, 5.66, 43.35], [5.19, 9.16, 42.83], [3.98, 14.37, 42.75], [4.95, 11.78, 42.61], [2.72, 15.38, 42.66], [0.1, 7.58, 42.52], [1.39, 14.49, 42.4], [0.1, 3.19, 42.24], [1.32, 4.22, 41.88], [4.02, 7.01, 41.79], [5.2, 10.41, 41.8], [4.0, 3.98, 41.84], [2.67, 12.37, 41.69], [1.34, 7.26, 41.53], [3.02, 0.51, 41.35], [0.33, 1.95, 41.24], [1.3, 10.47, 40.89], [3.99, 10.35, 40.69], [0.02, 15.38, 40.54], [2.63, 2.54, 40.35], [0.04, 5.55, 40.1], [2.64, 8.46, 39.9], [3.92, 13.49, 39.76], [1.37, 13.36, 39.55], [2.33, 6.13, 39.21], [4.9, 7.58, 39.1], [1.33, 0.82, 38.92], [5.24, 11.46, 38.76], [3.92, 4.1, 38.61], [2.71, 13.43, 38.67], [3.88, 1.1, 38.63], [1.36, 3.86, 38.56], [2.56, 4.9, 38.2], [1.25, 9.34, 38.01], [2.56, 0.5, 37.92], [5.15, 8.46, 37.79], [2.9, 12.01, 37.93], [3.93, 9.5, 37.81], [2.74, 14.66, 37.62], [0.02, 2.46, 37.1], [2.51, 5.31, 36.62], [2.23, 1.29, 36.55], [0.32, 11.54, 36.38], [5.18, 7.62, 36.4], [2.57, 10.44, 36.13], [0.33, 13.94, 35.25], [3.91, 3.49, 35.21], [4.86, 0.83, 35.38], [2.59, 4.43, 35.23], [5.11, 12.35, 35.07], [1.32, 3.44, 35.04], [5.24, 8.22, 34.88], [1.36, 9.02, 34.66], [3.51, 12.28, 34.88], [5.18, 15.32, 34.47], [3.99, 9.18, 34.55], [2.73, 1.53, 34.27], [0.62, 11.87, 33.73], [2.63, 5.36, 33.91], [5.21, 7.02, 33.78], [1.2, 15.58, 33.48], [3.92, 15.17, 33.48], [2.67, 7.54, 33.4], [2.31, 13.47, 33.33]], "relaxed_positions_A": [[5.25, 5.25, 6.71], [2.63, 2.63, 7.27], [2.62, 15.75, 9.69], [0.0, 2.63, 9.69], [0.01, 0.0, 9.34], [2.63, 2.63, 12.33], [0.0, 0.0, 12.93], [2.63, 2.63, 15.83], [5.25, 5.25, 16.43], [0.0, 2.63, 18.94], [2.63, 0.0, 18.94], [2.63, 2.63, 18.94], [0.0, 0.0, 21.44], [2.63, 2.63, 22.04], [5.25, 5.25, 24.94], [2.63, 2.63, 25.54], [2.62, 0.03, 28.0], [0.0, 2.76, 28.19], [5.25, 0.04, 28.29], [2.65, 2.55, 30.92], [5.19, -0.0, 30.96], [5.25, 10.51, 6.71], [2.63, 7.88, 7.27], [2.62, 5.25, 9.69], [0.0, 7.88, 9.69], [0.01, 5.25, 9.34], [2.63, 7.88, 12.33], [0.0, 5.25, 12.93], [2.63, 7.88, 15.83], [5.25, 10.5, 16.43], [0.0, 7.88, 18.94], [2.63, 5.25, 18.94], [2.63, 7.88, 18.94], [0.0, 5.25, 21.44], [2.63, 7.88, 22.04], [5.25, 10.5, 24.94], [2.63, 7.88, 25.54], [2.62, 5.32, 28.2], [5.23, 7.88, 28.01], [-0.0, 5.26, 27.64], [2.57, 8.2, 30.4], [0.02, 4.47, 33.01], [5.25, 0.0, 6.71], [2.63, 13.13, 7.27], [2.62, 10.5, 9.69], [0.0, 13.13, 9.69], [0.01, 10.5, 9.34], [2.63, 13.13, 12.33], [0.0, 10.5, 12.93], [2.63, 13.13, 15.83], [5.25, 15.75, 16.43], [0.0, 13.13, 18.94], [2.63, 10.5, 18.94], [2.63, 13.13, 18.94], [0.0, 10.5, 21.44], [2.63, 13.13, 22.04], [5.25, 15.75, 24.94], [2.63, 13.13, 25.54], [2.62, 10.48, 27.86], [0.01, 13.05, 27.97], [-0.0, 10.51, 27.55], [2.67, 12.96, 30.33], [-0.01, 10.43, 31.66], [0.17, 5.54, 54.73], [0.23, 11.49, 54.47], [3.9, 3.88, 54.45], [1.29, 3.63, 54.12], [2.61, 11.83, 54.22], [5.23, 13.45, 53.75], [1.98, 6.64, 54.05], [5.23, 1.63, 53.42], [4.15, 9.99, 53.21], [2.72, 3.66, 53.36], [4.43, 6.69, 53.07], [1.43, 9.87, 53.16], [2.76, 10.78, 53.0], [1.31, 15.54, 52.73], [2.85, 6.44, 52.69], [0.1, 14.49, 52.53], [3.01, 2.25, 52.65], [4.08, 15.49, 52.42], [2.69, 4.87, 52.25], [0.14, 8.52, 51.74], [2.75, 11.38, 51.46], [2.41, 7.39, 51.48], [0.44, 1.99, 51.28], [0.23, 13.61, 51.16], [2.66, 0.7, 50.8], [5.2, 4.32, 50.21], [4.02, 9.48, 50.03], [5.05, 6.97, 49.9], [2.79, 10.54, 50.07], [0.13, 2.74, 49.89], [1.45, 9.64, 49.82], [0.13, 14.08, 49.63], [1.35, 15.11, 49.26], [4.05, 2.15, 49.17], [5.23, 5.55, 49.18], [4.03, 14.88, 49.22], [2.7, 7.51, 49.08], [1.37, 2.41, 48.91], [3.05, 11.4, 48.73], [0.36, 12.85, 48.62], [1.33, 5.62, 48.27], [4.02, 5.49, 48.07], [0.05, 10.53, 47.93], [2.66, 13.44, 47.73], [0.07, 0.69, 47.48], [2.68, 3.6, 47.28], [3.95, 8.63, 47.14], [1.4, 8.5, 46.93], [2.36, 1.27, 46.59], [4.93, 2.72, 46.48], [1.36, 11.72, 46.3], [0.02, 6.6, 46.14], [3.95, 15.0, 45.99], [2.75, 8.57, 46.03], [3.93, 11.97, 46.04], [1.38, 14.76, 45.95], [2.59, 0.04, 45.58], [1.31, 4.49, 45.43], [2.59, 11.4, 45.31], [5.22, 3.6, 45.16], [3.0, 7.21, 45.21], [3.97, 4.61, 45.08], [2.75, 9.82, 45.0], [0.04, 13.32, 44.48], [2.57, 0.49, 44.03], [2.28, 12.21, 43.96], [0.43, 6.75, 43.88], [0.12, 2.72, 43.8], [2.66, 5.64, 43.35], [5.2, 9.14, 42.83], [3.98, 14.35, 42.75], [4.96, 11.76, 42.61], [2.73, 15.36, 42.67], [0.11, 7.56, 42.52], [1.4, 14.47, 42.4], [0.1, 3.16, 42.25], [1.32, 4.2, 41.88], [4.03, 6.99, 41.79], [5.2, 10.39, 41.8], [4.0, 3.96, 41.84], [2.67, 12.35, 41.7], [1.34, 7.24, 41.53], [3.02, 0.49, 41.35], [0.33, 1.93, 41.24], [1.3, 10.45, 40.9], [3.99, 10.33, 40.69], [0.02, 15.36, 40.55], [2.63, 2.52, 40.35], [0.04, 5.53, 40.1], [2.65, 8.44, 39.91], [3.93, 13.46, 39.76], [1.37, 13.34, 39.55], [2.33, 6.11, 39.21], [4.9, 7.56, 39.1], [1.33, 0.8, 38.92], [5.25, 11.44, 38.76], [3.92, 4.08, 38.61], [2.72, 13.39, 38.67], [3.89, 1.07, 38.65], [1.36, 3.84, 38.58], [2.56, 4.88, 38.2], [1.26, 9.31, 38.01], [2.56, 0.47, 37.92], [5.16, 8.43, 37.78], [2.9, 11.97, 37.94], [3.93, 9.49, 37.81], [2.75, 14.63, 37.62], [0.02, 2.43, 37.1], [2.51, 5.3, 36.63], [2.24, 1.27, 36.56], [0.33, 11.53, 36.39], [5.17, 7.58, 36.39], [2.57, 10.41, 36.11], [0.31, 13.92, 35.25], [3.92, 3.48, 35.25], [4.86, 0.82, 35.38], [2.6, 4.41, 35.26], [5.12, 12.33, 35.08], [1.34, 3.41, 35.08], [5.24, 8.17, 34.86], [1.37, 8.96, 34.66], [3.53, 12.24, 34.85], [5.19, 15.31, 34.46], [4.0, 9.15, 34.53], [2.72, 1.5, 34.29], [0.67, 11.83, 33.76], [2.63, 5.32, 33.92], [5.21, 6.98, 33.76], [1.2, 15.58, 33.48], [3.92, 15.15, 33.47], [2.67, 7.5, 33.37], [2.32, 13.46, 33.32]], "largest_force_eV_per_A": 0.067}, "notes_on_the_results": {"warnings": ["The slab of Ba₄Sb₂O carries a field, by which its levels are put 0.27 eV higher at the interface than in its middle. The values are less sure for that.", "The slab of La₂Si₂O₇ carries a field, by which its levels are put 0.55 eV lower at the interface than in its middle. The values are less sure for that.", "Alone, the slab of La₂Si₂O₇ has states deep in its gap, as a face that isn't fully reconstructed does. Its bare levels, the dipole and the work may therefore be far from a real surface's, and so may the line-up where the crystals hardly bond.", "The joined cell has rearranged, moving an atom of Ba in Ba₄Sb₂O by 2.0 Å, and another search could end elsewhere.", "The crystals have begun to react or mix, and the values include that. These atoms have lost at least half of their shortest bonds to their own crystal, and are bonded to the other: 2 Ba of Ba₄Sb₂O (from O to O)."]}, "run_times": ["structure search with the learned potential PET-MAD and D3 (195 atoms): 732 s on 16 vCPUs (AMD EPYC).", "r²SCAN+rVV10 potentials and edges of a bulk crystal in our DFT code, 2 runs (7 to 44 atoms): 7 to 11 s each on 16 vCPUs (AMD EPYC).", "HSE06 band edges of a bulk crystal in our DFT code (7 atoms): 7 s on 16 vCPUs (AMD EPYC).", "HSE06 band edges of a bulk crystal in our DFT code (44 atoms): 19 s on 60 vCPUs (AMD EPYC).", "r²SCAN+rVV10 relaxation of a slab in our DFT code, 2 runs (195 atoms): 18,506 to 28,689 s each on 16 vCPUs (AMD EPYC).", "r²SCAN+rVV10 single point of a slab in our DFT code (195 atoms): 4,049 s on 16 vCPUs (AMD EPYC).", "r²SCAN+rVV10 relaxation of a slab in our DFT code, 2 runs (63 to 132 atoms): 76 to 225 s each on 16 vCPUs (AMD EPYC).", "r²SCAN+rVV10 single point of a slab in our DFT code, 2 runs (63 to 132 atoms): 66 to 111 s each on 16 vCPUs (AMD EPYC, Intel Xeon)."]}